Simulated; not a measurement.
{"material": "amorphous Ge₂₀As₇Se₇₃", "family": "chalcogenide glasses", "design": {"Ge": 20, "As": 7, "Sb": 0, "Si": 0, "Ga": 0, "chalcogens": {"Se": 100}}, "nominal_atomic_percent": {"Ge": 20, "As": 7, "Se": 73.0}, "method": "One small cell of this glass, which a learned potential quenched from the melt. r²SCAN-D3 in the DFT code relaxed the atoms without spin, in a cell whose volume the potential had set, and HSE06 was run on the result. A gap lies between a cell's highest filled and lowest empty levels at Γ. The gap without tail states leaves about four orbitals per hundred atoms out of each band. The formation energy is from the elements' crystals, with no correction. The quench is many orders of magnitude faster than any real melt's, and the glass has no hydrogen or pores, so a deposited film may be denser or lighter. This composition may crystallise or unmix when it is really melted. In tests r²SCAN-D3 lowered the potential's resting cells by 20 to 75 meV/atom, so the potential's structures are approximate.", "check_against_measurements": "None of these values has been checked against measurements.", "atoms_in_the_cell": {"As": 6, "Ge": 16, "Se": 59}, "shows_crystalline_order": false, "formation_energy_ev_per_atom": -0.12, "r2scan_gap_ev": 1.203, "r2scan_gap_without_tail_states_ev": 1.809, "hse06_gap_ev": 1.644, "hse06_gap_without_tail_states_ev": 2.411, "relaxation": {"converged": true, "steps": 16, "energy_change_ev": -1.425, "largest_force_left_ev_per_angstrom": 0.049}, "structure_from_the_learned_potential": {"cubic_cell_side_angstrom": 13.802, "positions_angstrom": {"As": [[10.521, 13.329, 2.819], [3.746, 13.495, 4.981], [0.62, 0.403, 4.507], [9.078, 11.218, 5.459], [7.256, 0.341, 8.713], [13.677, 7.74, 13.53]], "Ge": [[13.304, 10.131, 10.23], [6.082, 11.386, 9.541], [4.813, 4.659, 1.612], [5.822, 2.542, 4.315], [9.69, 11.066, 8.89], [12.967, 1.138, 0.506], [1.692, 6.963, 7.124], [6.866, 3.95, 7.56], [1.062, 1.164, 11.296], [5.418, 0.212, 1.68], [9.706, 4.591, 11.707], [11.614, 4.656, 0.325], [2.532, 6.566, 1.019], [12.371, 6.82, 5.832], [2.256, 11.622, 10.221], [9.329, 5.359, 6.328]], "Se": [[4.185, 10.181, 10.289], [10.829, 7.811, 4.33], [9.545, 13.408, 8.369], [9.249, 4.419, 0.23], [1.431, 1.001, 13.625], [2.679, 4.873, 2.672], [2.198, 0.982, 6.272], [5.282, 10.591, 0.898], [7.608, 0.935, 4.398], [4.832, 3.043, 13.62], [4.205, 9.485, 6.492], [7.279, 7.171, 12.081], [4.967, 2.972, 6.497], [12.711, 0.356, 10.673], [12.761, 13.097, 5.871], [4.834, 6.771, 0.513], [12.669, 3.117, 1.809], [3.834, 7.199, 6.098], [6.819, 13.187, 10.897], [11.065, 10.717, 10.831], [7.153, 10.663, 13.272], [12.097, 6.785, 1.281], [13.475, 4.956, 4.863], [8.777, 2.746, 10.521], [7.718, 9.196, 5.209], [5.583, 10.038, 4.664], [1.978, 12.3, 3.898], [6.695, 1.719, 0.385], [10.375, 11.006, 3.445], [0.159, 8.514, 6.21], [8.901, 3.043, 6.688], [7.754, 9.727, 9.332], [13.371, 7.749, 9.91], [7.224, 6.235, 7.008], [1.151, 3.448, 10.573], [11.37, 0.892, 12.544], [1.864, 7.332, 9.497], [1.09, 4.666, 6.741], [5.889, 12.533, 7.477], [1.4, 8.566, 1.446], [12.745, 13.019, 1.937], [0.903, 10.867, 12.033], [10.701, 10.175, 6.935], [0.664, 11.238, 8.469], [3.905, 1.495, 3.128], [6.616, 3.782, 9.948], [1.245, 5.796, 13.009], [9.669, 5.787, 3.994], [12.09, 4.555, 11.805], [3.008, 3.307, 9.109], [6.811, 12.845, 3.204], [2.908, 0.099, 10.218], [11.08, 6.171, 7.716], [6.602, 4.463, 3.157], [9.099, 6.664, 10.667], [4.132, 12.552, 0.308], [10.945, 0.527, 5.021], [4.263, 5.167, 9.633], [8.2, 8.599, 13.709]]}}, "structure_relaxed_by_dft": {"cubic_cell_side_angstrom": 13.802, "positions_angstrom": {"As": [[10.497, 13.167, 2.734], [3.807, 13.399, 4.979], [0.646, 0.171, 4.467], [8.922, 11.097, 5.356], [7.428, 0.53, 8.841], [13.494, 7.568, 13.751]], "Ge": [[13.374, 10.128, 10.189], [6.092, 11.668, 9.764], [4.824, 4.756, 1.656], [5.882, 2.622, 4.44], [9.676, 11.082, 8.846], [12.651, 0.896, 0.349], [1.588, 7.004, 7.038], [6.777, 4.06, 7.617], [0.957, 1.21, 11.273], [5.745, 0.335, 1.7], [9.719, 4.745, 11.512], [11.395, 4.458, 0.317], [2.49, 6.629, 1.041], [12.296, 6.894, 5.554], [2.298, 11.702, 10.47], [9.204, 5.423, 6.199]], "Se": [[4.285, 10.382, 10.596], [10.675, 7.772, 4.052], [9.624, 13.401, 8.41], [9.064, 4.829, 0.038], [1.111, 1.317, 13.654], [2.573, 4.655, 2.386], [2.19, 0.669, 6.314], [5.682, 10.726, 1.143], [7.698, 1.054, 4.53], [5.314, 3.223, 13.638], [4.547, 9.127, 6.899], [7.242, 7.191, 11.974], [4.902, 2.986, 6.564], [12.846, 13.731, 10.671], [12.748, 12.853, 5.684], [4.822, 6.997, 0.85], [11.663, 2.534, 1.734], [3.777, 7.011, 6.173], [6.887, 13.493, 11.04], [11.085, 10.565, 10.726], [7.735, 10.576, 13.679], [12.572, 6.041, 1.593], [13.561, 5.162, 4.561], [9.14, 2.948, 10.209], [7.551, 9.211, 4.646], [5.365, 10.055, 4.936], [2.157, 12.182, 3.778], [7.098, 2.021, 0.722], [10.401, 10.878, 3.455], [0.038, 8.582, 6.141], [8.727, 3.108, 6.55], [7.677, 9.934, 9.415], [13.304, 7.774, 9.87], [7.155, 6.322, 7.0], [0.886, 3.392, 10.3], [11.33, 0.867, 12.19], [1.75, 7.325, 9.403], [0.893, 4.753, 6.604], [5.864, 12.832, 7.719], [1.148, 8.444, 1.717], [12.662, 12.758, 1.773], [0.92, 10.657, 12.104], [10.486, 10.047, 6.878], [0.863, 11.33, 8.584], [4.112, 1.541, 3.16], [6.506, 3.788, 9.969], [1.444, 6.25, 12.764], [9.634, 5.683, 3.865], [12.101, 4.656, 11.889], [2.751, 3.482, 8.9], [6.901, 12.892, 3.324], [2.972, 0.166, 10.553], [11.078, 6.105, 7.455], [6.447, 4.655, 3.371], [9.088, 6.879, 10.603], [4.627, 12.596, 0.248], [11.092, 0.445, 4.849], [4.302, 4.974, 9.829], [8.18, 8.318, 0.052]]}}, "run_times": ["a learned potential's quench at 0.5 K/ps in LAMMPS, 4 melts to a run, 4 runs (400 atoms): 6,047 to 6,236 s each on 4 vCPUs (AMD EPYC).", "a learned potential's quench of 6 small cells in LAMMPS (81 atoms): 169 s on 4 vCPUs (AMD EPYC).", "r²SCAN-D3 relaxation, 6 runs (77 to 81 atoms): 251 to 794 s each on 16 vCPUs (Intel Xeon).", "r²SCAN-D3 single point, 6 runs (77 to 81 atoms): 13 to 31 s each on 16 vCPUs (Intel Xeon).", "HSE06 single point, 6 runs (77 to 81 atoms): 60 to 91 s each on 16 vCPUs (Intel Xeon)."]}